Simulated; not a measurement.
{"series": "Mo3Al (A15) with any excess held in solution", "what_changes": "the composition", "about": "These values are gathered from the members' own records, and the series may have further members that aren't given here. A pair of members is compared in the methods that have both. The methods disagree on it if two put it in opposite orders, each by more than any stated margin, and it's otherwise too close to tell if one is within that margin. Signs are counted likewise. A percentage is null where the mean size is within the margin. Agreement between methods doesn't show that they're right.", "quantities": [{"quantity": "the activation energy for carrying Al through the bulk, in the direction where it's least, in eV", "methods_and_checks": ["Plane-wave DFT, on the structures of each member's meta-GGA, which began from a learned potential's search. PBEsol and RPBE are single points. An activation energy is the slope of the net transport's Arrhenius plot at 300 °C, with dilute defects in equilibrium, and includes their formation. In a compound a tracer's can be lower. This method missed its lab check. The main method differed from the measured values of 12 energies of vacancies' formation and migration by 12% on average; 5 elements' activation energies of self-diffusion by 3% on average; 5 elements' diffusion coefficients at high temperatures by a factor of 6.9 on average (all too low); 7 tracers' activation energies in compounds by 27% on average (5 too high); and 4 tracers' diffusion coefficients in compounds by a factor of 110 on average (all too low). Those are in Al, Co, Cu, Mo, MoSi2, Ni2Si, Ni3Al, NiAl, TiAl and W, and we found no firm value for Ru, Rh or Ir. Only the compounds' tracers were outside our limits. Compounds were taken as exactly stoichiometric, though a slight excess of one element can move their energies by more than these misses."], "members": [{"member": "0.2 at.% more Mo", "r²SCAN": 5.93, "PBEsol": 5.94, "RPBE": 5.55}, {"member": "stoichiometric", "r²SCAN": 7.21, "PBEsol": 7.21, "RPBE": 6.65}, {"member": "0.2 at.% more Al", "r²SCAN": 5.6, "PBEsol": 5.51, "RPBE": 5.08}], "agreement": {"margin": 0.05, "all methods": {"on_each_member's_sign": {"agree": 3, "disagree": 0}, "on_each_pair's_order": {"agree": 3, "disagree": 0}}, "PBEsol against r²SCAN": {"on_each_member's_sign": {"agree": 3, "disagree": 0}, "on_each_pair's_order": {"agree": 3, "disagree": 0}, "mean_difference": -0.0267, "mean_absolute_difference_as_percent_of_the_mean_size": 0.5, "mean_absolute_difference_in_changes_between_members_as_percent_of_their_mean_size": 6.2}, "RPBE against r²SCAN": {"on_each_member's_sign": {"agree": 3, "disagree": 0}, "on_each_pair's_order": {"agree": 3, "disagree": 0}, "mean_difference": -0.487, "mean_absolute_difference_as_percent_of_the_mean_size": 7.8, "mean_absolute_difference_in_changes_between_members_as_percent_of_their_mean_size": 11.2}}}, {"quantity": "the activation energy for carrying Mo through the bulk, in the direction where it's least, in eV", "methods_and_checks": ["Plane-wave DFT, on the structures of each member's meta-GGA, which began from a learned potential's search. PBEsol and RPBE are single points. An activation energy is the slope of the net transport's Arrhenius plot at 300 °C, with dilute defects in equilibrium, and includes their formation. In a compound a tracer's can be lower. This method missed its lab check. The main method differed from the measured values of 12 energies of vacancies' formation and migration by 12% on average; 5 elements' activation energies of self-diffusion by 3% on average; 5 elements' diffusion coefficients at high temperatures by a factor of 6.9 on average (all too low); 7 tracers' activation energies in compounds by 27% on average (5 too high); and 4 tracers' diffusion coefficients in compounds by a factor of 110 on average (all too low). Those are in Al, Co, Cu, Mo, MoSi2, Ni2Si, Ni3Al, NiAl, TiAl and W, and we found no firm value for Ru, Rh or Ir. Only the compounds' tracers were outside our limits. Compounds were taken as exactly stoichiometric, though a slight excess of one element can move their energies by more than these misses."], "members": [{"member": "0.2 at.% more Mo", "r²SCAN": 5.12, "PBEsol": 5.14, "RPBE": 4.69}, {"member": "stoichiometric", "r²SCAN": 4.78, "PBEsol": 4.8, "RPBE": 4.38}, {"member": "0.2 at.% more Al", "r²SCAN": 4.44, "PBEsol": 4.46, "RPBE": 4.07}], "agreement": {"margin": 0.05, "all methods": {"on_each_member's_sign": {"agree": 3, "disagree": 0}, "on_each_pair's_order": {"agree": 3, "disagree": 0}}, "PBEsol against r²SCAN": {"on_each_member's_sign": {"agree": 3, "disagree": 0}, "on_each_pair's_order": {"agree": 3, "disagree": 0}, "mean_difference": 0.02, "mean_absolute_difference_as_percent_of_the_mean_size": 0.4, "mean_absolute_difference_in_changes_between_members_as_percent_of_their_mean_size": 0.0}, "RPBE against r²SCAN": {"on_each_member's_sign": {"agree": 3, "disagree": 0}, "on_each_pair's_order": {"agree": 3, "disagree": 0}, "mean_difference": -0.4, "mean_absolute_difference_as_percent_of_the_mean_size": 8.4, "mean_absolute_difference_in_changes_between_members_as_percent_of_their_mean_size": 8.8}}}, {"quantity": "the activation energy for carrying whole formula units through the bulk, in the direction where it's least, in eV", "methods_and_checks": ["Plane-wave DFT, on the structures of each member's meta-GGA, which began from a learned potential's search. PBEsol and RPBE are single points. An activation energy is the slope of the net transport's Arrhenius plot at 300 °C, with dilute defects in equilibrium, and includes their formation. In a compound a tracer's can be lower. This method missed its lab check. The main method differed from the measured values of 12 energies of vacancies' formation and migration by 12% on average; 5 elements' activation energies of self-diffusion by 3% on average; 5 elements' diffusion coefficients at high temperatures by a factor of 6.9 on average (all too low); 7 tracers' activation energies in compounds by 27% on average (5 too high); and 4 tracers' diffusion coefficients in compounds by a factor of 110 on average (all too low). Those are in Al, Co, Cu, Mo, MoSi2, Ni2Si, Ni3Al, NiAl, TiAl and W, and we found no firm value for Ru, Rh or Ir. Only the compounds' tracers were outside our limits. Compounds were taken as exactly stoichiometric, though a slight excess of one element can move their energies by more than these misses."], "members": [{"member": "0.2 at.% more Mo", "r²SCAN": 5.93, "PBEsol": 5.94, "RPBE": 5.55}, {"member": "stoichiometric", "r²SCAN": 7.21, "PBEsol": 7.21, "RPBE": 6.65}, {"member": "0.2 at.% more Al", "r²SCAN": 5.6, "PBEsol": 5.51, "RPBE": 5.08}], "agreement": {"margin": 0.05, "all methods": {"on_each_member's_sign": {"agree": 3, "disagree": 0}, "on_each_pair's_order": {"agree": 3, "disagree": 0}}, "PBEsol against r²SCAN": {"on_each_member's_sign": {"agree": 3, "disagree": 0}, "on_each_pair's_order": {"agree": 3, "disagree": 0}, "mean_difference": -0.0267, "mean_absolute_difference_as_percent_of_the_mean_size": 0.5, "mean_absolute_difference_in_changes_between_members_as_percent_of_their_mean_size": 6.2}, "RPBE against r²SCAN": {"on_each_member's_sign": {"agree": 3, "disagree": 0}, "on_each_pair's_order": {"agree": 3, "disagree": 0}, "mean_difference": -0.487, "mean_absolute_difference_as_percent_of_the_mean_size": 7.8, "mean_absolute_difference_in_changes_between_members_as_percent_of_their_mean_size": 11.2}}}]}